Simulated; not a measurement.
{"formula": "Ti4GaAs", "space_group": "P4/mcc", "property": "Bader charges", "method": {"name": "r²SCAN, with Bader's analysis of the density", "program": "our DFT code", "known_error": "In our tests on over 100 crystals, our DFT code's and VASP's mean charges of an element differed by 0.01 e in the median, and by about 0.3 e at most, in perchlorates, where our DFT code's match a calculation with all the electrons."}, "notes": ["A Bader charge is not an oxidation state: in a salt it's usually smaller, and in an alloy it also counts how the atoms share the space.", "Our own script averages the atoms' charges, and gives any maximum of the density on a bond between two like atoms of a non-metal or metalloid to those atoms.", "Electrons between the atoms, as in an electride, count as an atom's unless the density has a maximum there."], "values": {"mean_charges_e": {"Ti": 0.76, "Ga": -1.53, "As": -1.53}, "mean_basin_volumes_Å3": {"Ti": 13.9, "Ga": 20.5, "As": 20.7}}, "structure": {"cell": {"a": 6.161, "c": 5.108}, "sites": [["Ti", "8m", 0.1531, 0.3501, 0], ["Ga", "2a", 0, 0, 0.25], ["As", "2c", 0.5, 0.5, 0.25]], "relaxed_in": "r²SCAN", "starting_structure": "a guess, made by putting other elements into a structure that a learned potential had relaxed, and scaling its cell"}, "ground_state": {"method": "r²SCAN", "program": "our DFT code", "energy_above_hull_meV_per_atom": 100, "magnetic_order": "none"}, "run_times": {"this_property": ["Our DFT code, r²SCAN single point with Bader charges (12 atoms, 432 k-points): 54 s on 4 vCPUs (Intel Xeon)."]}}